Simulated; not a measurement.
{"series": "Adsorption of the hydrides of Si, P, S and Cl on a free monolayer of WS₂, beyond DFT", "what_changes": "the element", "about": "These values are gathered from the members' own records, and the series may have further members that aren't given here. A pair of members is compared in the methods that have both. The methods disagree on it if two put it in opposite orders, each by more than any stated margin, and it's otherwise too close to tell if one is within that margin. Signs are counted likewise. A percentage is null where the mean size is within the margin. Agreement between methods doesn't show that they're right.", "quantities": [{"quantity": "adsorption energy, in eV", "methods_and_checks": ["Plane-wave PAW DFT, with one adsorbate in a periodic slab's cell. A learned potential proposed the poses, r²SCAN+rVV10 relaxed the best, and the other functionals took its lowest structure, which they relaxed again on metals and left as it was elsewhere, so another form may be lower in them. Each value is for the lowest structure found in which the adsorbate stays whole, counted from the clean slab and the free adsorbate, and is negative for binding. A member that reacted in every start, or in effect in its lowest structure, is missing. Reactions weren't searched for and no barrier was calculated, so a member with no remark on a lower product may be only metastable too. Members can also differ in their cell, as each one's coverage shows, and unlike surfaces in their slab's thickness and in how fully they're ended. The methods beyond DFT are single points on r²SCAN+rVV10's structures. The RPA takes the whole slab and PBEsol's orbitals, and rSE adds renormalised single excitations. A CCSD(T)-corrected value is RPA+rSE's on the slab, or failing that r²SCAN+rVV10's, plus CCSD(T)'s difference from it on a capped cluster."], "members": [{"member": "SiH4", "note": "0.7 per nm²; no bond to the surface; in r²SCAN+rVV10 its class is unchecked against measurements; in RPA+rSE its class is unchecked against measurements", "RPA+rSE": -0.18, "RPA": -0.15, "r²SCAN+rVV10": -0.18, "rev-vdW-DF2": -0.19, "RPBE-D3": -0.22, "HSE06-D3": -0.32, "ωB97M-V": -0.23}, {"member": "H2S", "note": "0.7 per nm²; no bond to the surface; in r²SCAN+rVV10 its class is unchecked against measurements; in RPA+rSE its class is unchecked against measurements", "RPA+rSE": -0.16, "RPA": -0.12, "r²SCAN+rVV10": -0.16, "rev-vdW-DF2": -0.17, "RPBE-D3": -0.19, "HSE06-D3": -0.26, "ωB97M-V": -0.19}, {"member": "HCl", "note": "0.7 per nm²; hydrogen-bonded; in r²SCAN+rVV10 its class is unchecked against measurements; in RPA+rSE its class is unchecked against measurements", "RPA+rSE": -0.14, "RPA": -0.1, "r²SCAN+rVV10": -0.16, "rev-vdW-DF2": -0.16, "RPBE-D3": -0.19, "HSE06-D3": -0.24, "ωB97M-V": -0.16}], "agreement": {"margin": 0.05, "all methods": {"on_each_member's_sign": {"agree": 3, "disagree": 0}, "on_each_pair's_order": {"agree": 0, "disagree": 0, "too_close_to_tell": 3}}, "RPA against RPA+rSE": {"on_each_member's_sign": {"agree": 3, "disagree": 0}, "on_each_pair's_order": {"agree": 0, "disagree": 0, "too_close_to_tell": 3}, "mean_difference": 0.0367, "mean_absolute_difference_as_percent_of_the_mean_size": 22.9, "mean_absolute_difference_in_changes_between_members_as_percent_of_their_mean_size": null}, "r²SCAN+rVV10 against RPA+rSE": {"on_each_member's_sign": {"agree": 3, "disagree": 0}, "on_each_pair's_order": {"agree": 0, "disagree": 0, "too_close_to_tell": 3}, "mean_difference": -0.00667, "mean_absolute_difference_as_percent_of_the_mean_size": 4.2, "mean_absolute_difference_in_changes_between_members_as_percent_of_their_mean_size": null}, "rev-vdW-DF2 against RPA+rSE": {"on_each_member's_sign": {"agree": 3, "disagree": 0}, "on_each_pair's_order": {"agree": 0, "disagree": 0, "too_close_to_tell": 3}, "mean_difference": -0.0133, "mean_absolute_difference_as_percent_of_the_mean_size": 8.3, "mean_absolute_difference_in_changes_between_members_as_percent_of_their_mean_size": null}, "RPBE-D3 against RPA+rSE": {"on_each_member's_sign": {"agree": 3, "disagree": 0}, "on_each_pair's_order": {"agree": 0, "disagree": 0, "too_close_to_tell": 3}, "mean_difference": -0.04, "mean_absolute_difference_as_percent_of_the_mean_size": 25.0, "mean_absolute_difference_in_changes_between_members_as_percent_of_their_mean_size": null}, "HSE06-D3 against RPA+rSE": {"on_each_member's_sign": {"agree": 3, "disagree": 0}, "on_each_pair's_order": {"agree": 0, "disagree": 0, "too_close_to_tell": 3}, "mean_difference": -0.113, "mean_absolute_difference_as_percent_of_the_mean_size": 70.8, "mean_absolute_difference_in_changes_between_members_as_percent_of_their_mean_size": null}, "ωB97M-V against RPA+rSE": {"on_each_member's_sign": {"agree": 3, "disagree": 0}, "on_each_pair's_order": {"agree": 0, "disagree": 0, "too_close_to_tell": 3}, "mean_difference": -0.0333, "mean_absolute_difference_as_percent_of_the_mean_size": 20.8, "mean_absolute_difference_in_changes_between_members_as_percent_of_their_mean_size": null}}}]}